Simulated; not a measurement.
{"formula": "Sr3BiAs", "space_group": "Pmmn", "property": "band gap", "method": {"name": "HSE06, without phonons or spin–orbit coupling, but for the values that name the coupling", "program": "dft", "known_error": "In our tests on 56 compounds of Tl, Pb or Bi, HSE06 without spin–orbit coupling missed the measured gap by 0.5 eV on average, and was usually too wide."}, "notes": ["The change that spin–orbit coupling makes to the gap is from HSE06 made self-consistent with it.", "In our tests on 16 gaps under 4 eV, HSE06 with the coupling was 0.2 eV narrower than measured on average, and it can be 1 eV narrower in an ionic crystal.", "Coordinates of k are in the reciprocal axes of the conventional cell."], "caution": "The crystal's structure or ground state is in some doubt; see the notes after the results.", "values": {"band_gap_eV": 1.19, "gap_type": "indirect", "valence_top_at": "zone-boundary point k = (0, 0, 0.5)", "conduction_bottom_at": "Γ", "least_direct_gap_eV": 1.25, "least_direct_gap_at": "Γ", "band_gap_with_spin_orbit_eV": 0.88, "least_direct_gap_with_spin_orbit_eV": 0.96}, "structure": {"origin_choice": 2, "cell": {"a": 4.816, "b": 7.645, "c": 9.748}, "sites": [["Sr", "2a", 0.25, 0.25, 0.0714], ["Sr", "4e", 0.25, 0.012, 0.6596], ["Bi", "2b", 0.25, 0.75, 0.1524], ["As", "2a", 0.25, 0.25, 0.3938]], "relaxed_in": "r²SCAN+rVV10", "starting_structure": "a guess, made by putting other elements into another crystal's structure, and relaxing or resizing it with learned potentials"}, "ground_state": {"method": "r²SCAN+rVV10", "program": "dft", "energy_above_hull_meV_per_atom": 0, "band_gap_eV": 1.07, "band_gap_with_spin_orbit_eV": 0.78, "magnetic_order": "none"}, "notes_on_the_results": {"notes": ["The remaining notes are on the crystal's structure and ground state.", "Learned potentials relaxed some other structures of this formula and put them higher, and DFT didn't calculate them, so one may still be lower."]}, "run_times": {"this_property": ["HSE06 single point with band energies, 2 runs (10 atoms): 15 s (18 k-points, bands at 1 k-point) and 34 s (54 k-points, bands at 6 k-points) on 16 vCPUs (AMD EPYC).", "HSE06+SOC single point with band energies (10 atoms, 18 k-points, bands at 1 k-point): 59 s on 32 vCPUs (AMD EPYC).", "Together these used 45 vCPU-minutes."]}}